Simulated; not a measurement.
{"formula": "Y4Ti3O12", "space_group": "P-1", "property": "band gap", "method": {"name": "HSE06, without phonons or spin–orbit coupling, but for the values that name the coupling", "program": "dft"}, "notes": ["Coordinates of k are in the reciprocal axes of the conventional cell."], "caution": "The crystal's structure or ground state is in some doubt; see the notes after the results.", "structure": {"cell": {"a": 6.171, "b": 6.386, "c": 12.791, "alpha": 99.35, "beta": 102.93, "gamma": 96.06}, "sites": [["Y", "2i", 0.1067, 0.1364, 0.4063], ["Y", "2i", 0.2251, 0.3956, 0.688], ["Y", "2i", 0.209, 0.402, 0.1808], ["Y", "2i", 0.3724, 0.709, 0.9569], ["Ti", "2i", 0.0625, 0.1518, 0.8946], ["Ti", "2i", 0.3286, 0.646, 0.443], ["Ti", "2i", 0.4981, 0.9738, 0.7155], ["O", "2i", 0.0242, 0.7765, 0.98], ["O", "2i", 0.0941, 0.4077, 0.8447], ["O", "2i", 0.0914, 0.432, 0.3403], ["O", "2i", 0.0922, 0.8064, 0.4581], ["O", "2i", 0.1742, 0.0315, 0.2148], ["O", "2i", 0.2166, 0.0507, 0.6998], ["O", "2i", 0.4136, 0.5376, 0.0901], ["O", "2i", 0.33, 0.4321, 0.5331], ["O", "2i", 0.3303, 0.0649, 0.9311], ["O", "2i", 0.4083, 0.7129, 0.3139], ["O", "2i", 0.4375, 0.7224, 0.7702], ["O", "2i", 0.4847, 0.1384, 0.419]], "relaxed_in": "r²SCAN", "starting_structure": "a guess, made by putting other elements into a known structure and scaling its cell"}, "values": {"band_gap_eV": 4.47, "gap_type": "indirect", "valence_top_at": "zone-boundary point k = (0.5, −0.5, 0)", "conduction_bottom_at": "Γ", "least_direct_gap_eV": 4.57, "least_direct_gap_at": "zone-boundary point k = (0.5, −0.5, 0)", "band_gap_with_spin_orbit_eV": 4.47}, "ground_state": {"method": "r²SCAN", "program": "dft", "energy_above_hull_meV_per_atom": 57, "band_gap_eV": 3.26, "magnetic_order": "none"}, "notes_on_the_results": {"notes": ["Spin–orbit coupling doesn't change the gap in r²SCAN on this structure, and so is taken not to change HSE06's.", "The remaining notes are on the crystal's structure and ground state.", "The crystal's relaxation moved far from the starting structure."], "on_the_method": {"known_error": "In our tests on 35 oxides of early transition metals to which it gave over 4 eV, HSE06's gap was always wider than the measured one, mostly an edge of absorption, by 1.0 eV on average."}}, "run_times": {"this_property": ["HSE06 single point with band energies (38 atoms, 18 k-points, bands at 6 k-points): 62 s on 16 vCPUs (AMD EPYC).", "r²SCAN+SOC single point with band energies (38 atoms, 24 k-points, with a search for the band edges over many further k-points): 48 s on 16 vCPUs (AMD EPYC).", "Together these used 29 vCPU-minutes.", "Of these, the runs added for a study of the band edges with spin–orbit coupling (methods run: r²SCAN+SOC) used 13 vCPU-minutes.", "A calculation may also rest on runs that weren't added for it."]}}